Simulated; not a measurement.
{"formula": "Y6CuZn5", "space_group": "Cmmm", "property": "Bader charges", "method": {"name": "r²SCAN, with Bader's analysis of the density", "program": "our DFT code", "known_error": "In our tests on over 100 crystals, our DFT code's and VASP's mean charges of an element differed by 0.01 e in the median, and by about 0.3 e at most, in perchlorates, where our DFT code's match a calculation with all the electrons."}, "notes": ["Sites are numbered by element in the order of the structure's list, and are given only where an element's atoms differ by 0.05 e or more.", "A Bader charge is not an oxidation state: in a salt it's usually smaller, and in an alloy it also counts how the atoms share the space.", "Our own script averages the atoms' charges, and gives any maximum of the density on a bond between two like atoms of a non-metal or metalloid to those atoms.", "Electrons between the atoms, as in an electride, count as an atom's unless the density has a maximum there."], "structure": {"cell": {"a": 5.016, "b": 15.048, "c": 7.105}, "sites": [["Y", "4k", 0, 0, 0.2457], ["Y", "8n", 0, 0.3353, 0.2478], ["Cu", "2b", 0.5, 0, 0], ["Zn", "2c", 0.5, 0, 0.5], ["Zn", "4i", 0, 0.1696, 0], ["Zn", "4j", 0, 0.1681, 0.5]], "relaxed_in": "r²SCAN", "starting_structure": "a guess, made by putting other elements into a known structure and scaling its cell"}, "values": {"mean_charges_e": {"Y": 1.5, "Cu": -1.6, "Zn": -1.48}, "charges_of_unlike_sites_e": {"Zn1": -1.52, "Zn2": -1.48, "Zn3": -1.45}, "mean_basin_volumes_Å3": {"Y": 17.4, "Cu": 26.7, "Zn": 27.4}}, "ground_state": {"method": "r²SCAN", "program": "our DFT code", "energy_above_hull_meV_per_atom": 8, "magnetic_order": "none"}, "run_times": {"this_property": ["Our DFT code, r²SCAN single point with Bader charges (12 atoms, 320 k-points): 60 s on 4 vCPUs (Intel Xeon)."]}}